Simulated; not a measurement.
{"material": "I4/mmm Ba₃In₂O₆(001) on P4₂/mnm GeO₂(100)", "family": "junctions of semiconductors and insulators", "design": {"substrate": "GeO2", "film": "Ba3In2O6", "fit": 1}, "method": "One abrupt interface between two stoichiometric slabs in vacuum, at 0 K, with the film strained to the substrate. Indices are on the axes of each space group's standard setting. Each crystal was relaxed beforehand in r²SCAN+rVV10 in VASP. The learned potential PET-MAD ranked its faces and endings, and with D3 chose the arrangement, and but for magnetic metals and some other magnets set the film's thinning and inner displacements and each slab's far face, which DFT holds as they are. r²SCAN+rVV10 in our DFT code (PAW, 480 eV, dipole correction) relaxed up to 6 Å on each side of the interface, and the same atoms of each slab alone, for up to three pairs of endings. The values are those of the pair with the highest work of separation less the cost of its two cuts, which is the potential's less what the bare slabs gain in DFT. Band edges are those of the unstrained bulk crystals in HSE06, plus any spin–orbit shift from r²SCAN in VASP, lined up by the atoms' potentials in each slab's middle, and followed to the interface along any field there.", "check_against_measurements": {"summary": "The valence offsets were compared with published measurements on 103 pairs, whatever face was measured, and the conduction offsets on 40, many of them derived from measured gaps. They were 0.91 and 0.93 eV off (root mean square). Half of the valence offsets were within 0.38 eV, but 19 missed by over 1 eV, and the worst by 3.9 eV. Sorted afterwards, those with a face that is said to be made neutral by a partly filled plane, or with a warning of a field, did no better than predicting no change, and those with a gap of over 6 eV were about 1.2 eV off. The work and the dipole are unchecked. About a fifth of the library was added after this comparison: most of its magnets, ordered alloys and semimetals, every crystal of over 24 atoms, and those with Pr, Nd or a noble gas.", "properties": {"valence offset": {"bar": "missed, with a mean error in a change of 0.92 eV, against a bar of 0.35 and 1.76 for predicting no change", "least_change_taken_as_resolved": "0.95 eV"}, "conduction offset": {"bar": "missed, with a mean error in a change of 0.70 eV, against a bar of 0.35 and 1.42 for predicting no change", "least_change_taken_as_resolved": "0.95 eV"}}}, "known_limit": "Our DFT code often warns that a k-mesh, which is shifted off Γ, lacks the crystal's symmetry. For 107 bulk crystals with that warning, the HSE06 gaps were within 0.1 eV of VASP's. Its effect on the slabs is untested.", "warnings": ["Nothing tests how far the two crystals would react in time, or whether this interface could be grown. Other faces, endings or oxygen contents can give very different values."], "substrate": {"formula": "GeO2", "space_group": "P4_2/mnm", "lattice_lengths_A": [4.4, 4.4, 2.875], "face": "(100)", "cells_in_the_ending": 1, "outer_planes_before_relaxing": "O, Ge at 0.9 Å, O at 1.7 Å, O at 2.2 Å", "on_the_relaxed_bare_face": "each element's outermost atom lies at a depth of 0.0 Å for O and 1.0 Å for Ge", "hse06_gap_eV": 3.75, "r2scan_rvv10_gap_without_spin_orbit_coupling_eV": 2.51, "spin_orbit_coupling_included": true, "bare_ionisation_energy_eV": 9.57, "bare_electron_affinity_eV": 5.82}, "film": {"formula": "Ba3In2O6", "space_group": "I4/mmm", "lattice_lengths_A": [4.193, 4.193, 21.545], "face": "(001)", "cells_in_the_ending": 1, "outer_planes_before_relaxing": "O, Ba at 0.3 Å, In at 2.1 Å, O₂ at 2.5 Å", "on_the_relaxed_bare_face": "each element's outermost atom lies at a depth of 0.0 Å for O, 0.3 Å for Ba and 2.0 Å for In", "note": "The lattice lengths are the unstrained crystal's, and the bare levels the strained film's.", "hse06_gap_eV": 2.12, "r2scan_rvv10_gap_without_spin_orbit_coupling_eV": 1.33, "spin_orbit_coupling_included": true, "bare_ionisation_energy_eV": 5.12, "bare_electron_affinity_eV": 3.01}, "fit": "2 cells of Ba₃In₂O₆(001) on 3 of GeO₂(100), with [010] along [010], in 37.9 Å² and 138 atoms; the film is strained by +4.9% and +2.9% in the plane and −2.6% along its normal", "values": {"valence_offset_eV": 0.48, "conduction_offset_eV": -1.15, "work_of_separation_J_per_m2": 1.0, "shortest_distance_across_A": 1.84, "interface_dipole_eV": -3.96, "alignment": "straddling (type I), with the lower conduction edge in Ba₃In₂O₆ and the higher valence edge in Ba₃In₂O₆"}, "standard_errors": {}, "definitions": {"valence_offset_eV": "The film's valence edge less the substrate's.", "conduction_offset_eV": "The film's conduction edge less the substrate's.", "work_of_separation_J_per_m2": "The energy to part the interface into two relaxed slabs, with the film still strained.", "shortest_distance_across_A": "The shortest distance between an atom of the substrate and one of the film.", "interface_dipole_eV": "How far joining raises the film's levels against the substrate's, from where a common vacuum level puts them."}, "search": ["the learned potential PET-MAD, with D3's dispersion, relaxed 32 placings, and has a work of separation of 0.63 J/m² for this one", "GeO₂ ends, before relaxing and in one cell of its face, in O, Ge at 0.9 Å, O at 1.7 Å, O at 2.2 Å", "Ba₃In₂O₆ ends, before relaxing and in one cell of its face, in O, Ba at 0.3 Å, In at 2.1 Å, O₂ at 2.5 Å"], "other_endings": [], "bonding": "shortest distance across 1.84 Å (O–Ge, the film's atom first); contacts within 1.17 times their covalent radii and 0.7 Å of both atoms' shortest: O–Ge 2.6 per nm² at 1.84 Å, Ba–O 10.5 per nm² at 2.48–3.08 Å", "structure": {"cell_A": [[0.0, 4.4, 0.0], [-8.626, 0.0, 0.0], [0.0, 0.0, 64.0]], "symbols": "O Ge O O Ge O O Ge O O Ge O O Ge O O Ge O O Ge O O Ge O O Ge O O Ge O O Ge O O Ge O O Ge O O Ge O O Ge O O Ge O O Ge O O Ge O O Ge O O Ge O O Ge O O Ge O O Ge O O Ge O O Ba In O O Ba O O In Ba O O Ba In O O Ba O O In Ba O O Ba In O O Ba O O In Ba O O Ba In O O Ba O O In Ba O O Ba In O O Ba O O In Ba O O Ba In O O Ba O O In Ba O", "substrate_atoms": 72, "positions_from_the_learned_potential_A": [[-5.75, 1.6, 7.48], [-4.31, 2.12, 8.45], [-5.75, 3.2, 9.22], [-4.31, 0.92, 9.83], [-5.75, 0.0, 10.65], [-4.31, 3.54, 11.49], [-5.75, 1.34, 12.0], [-4.31, 2.2, 12.85], [-5.75, 3.06, 13.7], [-4.31, 0.86, 14.19], [-5.75, 0.0, 15.05], [-4.31, 3.54, 15.9], [-5.75, 1.34, 16.39], [-4.31, 2.2, 17.25], [-5.75, 3.06, 18.1], [-4.31, 0.86, 18.59], [-5.75, 0.0, 19.45], [-4.31, 3.55, 20.32], [-5.75, 1.34, 20.84], [-4.31, 2.21, 21.63], [-5.75, 3.13, 22.48], [-4.31, 1.03, 23.1], [-5.74, 4.35, 23.82], [-4.31, 3.77, 24.8], [-2.88, 1.6, 7.48], [-1.44, 2.12, 8.45], [-2.88, 3.2, 9.22], [-1.44, 0.92, 9.83], [-2.88, 0.0, 10.65], [-1.44, 3.54, 11.49], [-2.88, 1.34, 12.0], [-1.44, 2.2, 12.85], [-2.88, 3.06, 13.7], [-1.44, 0.86, 14.19], [-2.88, 0.0, 15.05], [-1.44, 3.54, 15.9], [-2.88, 1.34, 16.39], [-1.44, 2.2, 17.25], [-2.88, 3.06, 18.1], [-1.44, 0.86, 18.59], [-2.88, 0.0, 19.45], [-1.43, 3.55, 20.32], [-2.87, 1.34, 20.84], [-1.43, 2.22, 21.65], [-2.87, 3.13, 22.48], [-1.44, 1.02, 23.12], [-2.89, 4.35, 23.82], [-1.46, 3.79, 24.83], [-0.0, 1.6, 7.48], [-7.19, 2.12, 8.45], [-8.63, 3.2, 9.22], [-7.19, 0.92, 9.83], [-8.63, 0.0, 10.65], [-7.19, 3.54, 11.49], [-0.0, 1.34, 12.0], [-7.19, 2.2, 12.85], [0.0, 3.06, 13.7], [-7.19, 0.86, 14.19], [0.0, 0.0, 15.05], [-7.19, 3.54, 15.9], [0.0, 1.34, 16.39], [-7.19, 2.2, 17.25], [0.0, 3.06, 18.1], [-7.19, 0.86, 18.59], [0.0, 0.0, 19.45], [-7.19, 3.55, 20.32], [-8.63, 1.34, 20.84], [-7.19, 2.22, 21.65], [-8.63, 3.13, 22.5], [-7.19, 1.02, 23.12], [-8.62, 4.34, 23.87], [-7.16, 3.79, 24.82], [-4.25, 1.08, 56.52], [-6.39, 3.27, 56.17], [-4.24, 1.08, 54.49], [-6.4, 1.07, 54.1], [-4.24, 3.28, 54.16], [-6.4, 3.28, 52.35], [-6.4, 1.08, 50.6], [-4.24, 3.28, 50.56], [-4.24, 1.08, 50.23], [-6.4, 3.28, 48.53], [-4.24, 1.08, 48.17], [-6.4, 3.28, 46.04], [-4.24, 1.08, 45.67], [-2.08, 3.28, 43.98], [-4.24, 3.28, 43.61], [-6.39, 1.08, 43.64], [-4.24, 1.08, 41.86], [-4.24, 3.28, 40.11], [-6.39, 1.08, 40.07], [-6.4, 3.28, 39.74], [-4.24, 1.08, 38.05], [-2.08, 3.27, 37.68], [-4.24, 1.08, 35.55], [-6.4, 3.28, 35.19], [-4.24, 1.08, 33.49], [-6.4, 1.08, 33.12], [-4.24, 3.28, 33.16], [-6.4, 3.28, 31.31], [-6.4, 1.08, 29.6], [-4.24, 3.28, 29.62], [-4.24, 1.03, 29.23], [-2.11, 3.01, 27.43], [-4.25, 1.35, 27.22], [-8.56, 1.08, 56.52], [-2.08, 3.27, 56.17], [-8.55, 1.08, 54.49], [-2.08, 1.07, 54.1], [-8.55, 3.28, 54.16], [-2.08, 3.28, 52.35], [-2.08, 1.08, 50.6], [-8.55, 3.28, 50.56], [-8.55, 1.08, 50.23], [-2.08, 3.28, 48.53], [-8.55, 1.08, 48.17], [-2.08, 3.28, 46.04], [-8.55, 1.08, 45.67], [-6.4, 3.28, 43.98], [-8.55, 3.28, 43.61], [-2.08, 1.08, 43.64], [-8.55, 1.08, 41.86], [-8.55, 3.28, 40.11], [-2.08, 1.08, 40.07], [-2.08, 3.28, 39.74], [-8.55, 1.08, 38.05], [-6.4, 3.27, 37.68], [-8.55, 1.08, 35.55], [-2.08, 3.28, 35.19], [-8.55, 1.08, 33.49], [-2.08, 1.08, 33.12], [-8.55, 3.28, 33.16], [-2.08, 3.28, 31.31], [-2.08, 1.08, 29.6], [-8.55, 3.29, 29.59], [-8.55, 1.03, 29.18], [-6.36, 3.01, 27.41], [-8.56, 1.43, 27.18]], "relaxed_positions_A": [[-5.75, 1.6, 7.48], [-4.31, 2.12, 8.45], [-5.75, 3.2, 9.22], [-4.31, 0.92, 9.83], [-5.75, 0.0, 10.65], [-4.31, 3.54, 11.49], [-5.75, 1.34, 12.0], [-4.31, 2.2, 12.85], [-5.75, 3.06, 13.7], [-4.31, 0.86, 14.19], [-5.75, 0.0, 15.05], [-4.31, 3.54, 15.9], [-5.75, 1.34, 16.39], [-4.31, 2.2, 17.25], [-5.75, 3.06, 18.1], [-4.31, 0.86, 18.59], [-5.75, 0.0, 19.45], [-4.31, 3.52, 20.26], [-5.77, 1.31, 20.85], [-4.31, 2.19, 21.59], [-5.74, 3.14, 22.38], [-4.31, 1.03, 23.09], [-5.75, 4.33, 23.71], [-4.31, 3.62, 24.64], [-2.88, 1.6, 7.48], [-1.44, 2.12, 8.45], [-2.88, 3.2, 9.22], [-1.44, 0.92, 9.83], [-2.88, 0.0, 10.65], [-1.44, 3.54, 11.49], [-2.88, 1.34, 12.0], [-1.44, 2.2, 12.85], [-2.88, 3.06, 13.7], [-1.44, 0.86, 14.19], [-2.88, 0.0, 15.05], [-1.44, 3.54, 15.9], [-2.88, 1.34, 16.39], [-1.44, 2.2, 17.25], [-2.88, 3.06, 18.1], [-1.44, 0.86, 18.59], [-2.88, 0.0, 19.45], [-1.44, 3.52, 20.27], [-2.85, 1.31, 20.85], [-1.38, 2.25, 21.7], [-2.88, 3.15, 22.38], [-1.46, 1.09, 23.23], [-2.87, 4.33, 23.72], [-1.52, 3.7, 24.75], [-0.0, 1.6, 7.48], [-7.19, 2.12, 8.45], [-8.63, 3.2, 9.22], [-7.19, 0.92, 9.83], [-8.63, 0.0, 10.65], [-7.19, 3.54, 11.49], [-0.0, 1.34, 12.0], [-7.19, 2.2, 12.85], [0.0, 3.06, 13.7], [-7.19, 0.86, 14.19], [0.0, 0.0, 15.05], [-7.19, 3.54, 15.9], [0.0, 1.34, 16.39], [-7.19, 2.2, 17.25], [0.0, 3.06, 18.1], [-7.19, 0.86, 18.59], [0.0, 0.0, 19.45], [-7.19, 3.52, 20.27], [-8.62, 1.3, 20.85], [-7.24, 2.25, 21.69], [-8.62, 3.15, 22.49], [-7.16, 1.09, 23.23], [-8.62, 4.69, 24.36], [-7.09, 3.7, 24.76], [-4.28, 0.61, 55.75], [-6.43, 2.8, 55.39], [-4.27, 0.61, 53.71], [-6.43, 0.6, 53.32], [-4.27, 2.81, 53.38], [-6.43, 2.81, 51.58], [-6.43, 0.61, 49.83], [-4.27, 2.81, 49.79], [-4.27, 0.61, 49.46], [-6.43, 2.81, 47.76], [-4.27, 0.61, 47.4], [-6.43, 2.81, 45.26], [-4.27, 0.61, 44.9], [-2.12, 2.81, 43.2], [-4.27, 2.81, 42.83], [-6.43, 0.61, 42.87], [-4.27, 0.61, 41.08], [-4.27, 2.81, 39.34], [-6.43, 0.61, 39.3], [-6.43, 2.81, 38.97], [-4.27, 0.61, 37.27], [-2.12, 2.81, 36.91], [-4.27, 0.61, 34.77], [-6.43, 2.81, 34.41], [-4.27, 0.61, 32.71], [-6.43, 0.61, 32.34], [-4.27, 2.81, 32.38], [-6.51, 2.81, 30.59], [-6.52, 0.6, 28.84], [-4.27, 2.84, 29.07], [-4.27, 0.58, 28.72], [-2.37, 2.64, 26.83], [-4.26, 0.86, 26.74], [-8.6, 0.61, 55.75], [-2.11, 2.8, 55.39], [-8.58, 0.61, 53.71], [-2.12, 0.6, 53.32], [-8.59, 2.81, 53.38], [-2.12, 2.81, 51.58], [-2.12, 0.61, 49.83], [-8.58, 2.81, 49.79], [-8.59, 0.61, 49.46], [-2.12, 2.81, 47.76], [-8.59, 0.61, 47.4], [-2.12, 2.81, 45.26], [-8.59, 0.61, 44.9], [-6.43, 2.81, 43.2], [-8.59, 2.81, 42.83], [-2.11, 0.61, 42.87], [-8.59, 0.61, 41.08], [-8.59, 2.81, 39.34], [-2.11, 0.61, 39.3], [-2.12, 2.81, 38.97], [-8.59, 0.61, 37.27], [-6.43, 2.81, 36.91], [-8.59, 0.61, 34.77], [-2.12, 2.81, 34.41], [-8.59, 0.61, 32.71], [-2.12, 0.61, 32.34], [-8.58, 2.81, 32.38], [-2.04, 2.81, 30.59], [-2.02, 0.6, 28.85], [-8.58, 2.82, 28.48], [-8.59, 0.6, 28.16], [-6.16, 2.64, 26.82], [-8.62, 1.13, 25.99]], "largest_force_eV_per_A": 0.051}, "run_times": ["structure search with the learned potential PET-MAD and D3 (138 atoms): 530 s on 16 vCPUs (AMD EPYC).", "r²SCAN+rVV10 potentials and edges of a bulk crystal in our DFT code, 2 runs (6 to 11 atoms): 4 to 12 s each on 16 vCPUs (AMD EPYC).", "HSE06 band edges of a bulk crystal in our DFT code, 2 runs (6 to 11 atoms): 5 to 8 s each on 16 vCPUs (AMD EPYC).", "r²SCAN+rVV10 relaxation of a slab in our DFT code, 4 runs (66 to 138 atoms): 58 to 970 s each on 16 vCPUs (AMD EPYC, Intel Xeon).", "r²SCAN+rVV10 single point of a slab in our DFT code, 3 runs (66 to 138 atoms): 42 to 253 s each on 16 vCPUs (AMD EPYC)."]}